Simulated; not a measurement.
{"title": "Ordered monolayers of R–SH (R = 1H,1H,2H,2H-perfluorodecyl) on bare monoclinic ZrO₂(001)", "method": "Plane-wave PAW DFT in VASP 6.6.1, at 0 K with no vibrations. rev-vdW-DF2 relaxed the structures, and r²SCAN+rVV10, optB88-vdW and BEEF-vdW are single points on those. The three vdW-DFs use VASP's recommended PAW datasets at 500 eV, and r²SCAN+rVV10 harder ones at 600 eV. The single points have real-space projectors, a dipole correction and on a metal a finer mesh of k-points than the relaxations. Smearing is Gaussian, of 0.15 eV on a metal and otherwise 0.03, and energies are extrapolated to none. At each density, rigid molecules with extended chains were packed from random starts, the learned potential PET-MAD-S with D3 relaxed and varied the best of those, and DFT relaxed the lowest few. The free molecule is the lowest of up to four conformers, with its chain extended. A second search on the potential began from the lowest arrangements of the heads and their protons that it had found with ethyl tails.", "known_errors": "This kind of calculation missed our marks against measured monolayers, each of which was compared at its measured density, or else at the one with the lowest energy per molecule. For 33 layers the change of work function was off by 0.5 to 0.6 eV (69 to 87%, by the functional), mostly too negative, which is about as poor as guessing one value. Only 8 of those were measured from a clean face, and there rev-vdW-DF2 was off by 0.4 eV (56%). The tilts of 22 were off by 23° (109%), mostly too large. The thicknesses of 13 were off by 18%, and the densities of 18 by 19%, both mostly too small. The energies are unchecked. A second, harder search of 55 random layers found a packing over 0.1 eV lower for 3 of them, by up to 0.3 eV (16%). It moved their changes of work function, which depend strongly on the packing, by about 0.14 eV (12%) on average, and by up to 1.6 eV. Finer k-points moved 16 layers' energies by at most 0.02 eV (0.3% on average). The layer is a perfect crystal with at most three molecules in its cell, on a flat face. So small a cell can space the heads unevenly, which overstates a layer's crowding. A real layer has disordered chains, domains and pinholes, and may rebuild the face, as thiolates do on Cu, Ag and Au by binding adatoms. The search started from the stated form of the head, with acidic protons free to move, so another form may be lower. No barrier to forming the layer, or to its falling apart, was calculated. The energies leave out the entropy that a gas loses on binding, and any solvent, so they don't by themselves say which density forms. ", "face": {"name": "bare monoclinic ZrO₂(001)", "made": "The slab was cut from the bulk crystal, with 4 trilayers, of which the lowest is held. Its back is bare and relaxed. It keeps the lattice constants of r²SCAN+rVV10, and was relaxed again in each layer's own cell.", "reference": "In some cells the clean face takes another form, which in rev-vdW-DF2 lowers its energy by 0.14 eV per nm², and changes its work function by +0.34 eV. The energies and changes of work function all count from that form, whose gain per area and vacuum level are from runs in one such cell."}, "molecule": {"formula": "C₁₀H₅F₁₇S", "smiles": "SCCC(F)(F)C(F)(F)C(F)(F)C(F)(F)C(F)(F)C(F)(F)C(F)(F)C(F)(F)F", "R": "1H,1H,2H,2H-perfluorodecyl"}, "equation": "R–SH → RS* + H*", "notation": "* marks what is on the face, and a negative energy is downhill from the clean face and the gas. The H* is on one of the face's anions. A tilt is from the face's normal, and the thickness runs from the clean face's highest atom to each molecule's highest, both other than H, and is averaged over the cell's molecules. The change of work function is that of the vacuum level over the face, against that under the slab. It leaves out band bending.", "layers": [{"molecules_per_nm²": 3.73, "area_per_molecule_Å²": 26.8, "molecules_in_the_cell": 1, "k_points": "3×3", "energy_of_the_equation_per_molecule_eV": {"rev-vdW-DF2": -2.04, "r²SCAN+rVV10": -2.41, "optB88-vdW": -2.6, "BEEF-vdW": -1.75}, "energy_per_area_in_rev-vdW-DF2_eV_per_nm²": -7.6, "change_of_work_function_eV": {"rev-vdW-DF2": 0.11, "r²SCAN+rVV10": 0.15, "optB88-vdW": 0.13, "BEEF-vdW": 0.2}, "tilt_of_each_tail_degrees": [21], "thickness_Å": 13.8, "gauche_bonds_within_the_cell's_tails": 0, "each_molecule's_bonds_to_the_face_Å": ["S–Zr 2.64, S–Zr 2.88"], "packings_relaxed_with_the_potential": 167, "DFT's_other_packings_above_it_eV_per_molecule": [0.03, 0.08]}, {"molecules_per_nm²": 2.48, "area_per_molecule_Å²": 40.2, "molecules_in_the_cell": 2, "k_points": "2×3", "energy_of_the_equation_per_molecule_eV": {"rev-vdW-DF2": -2.17, "r²SCAN+rVV10": -2.51, "optB88-vdW": -2.7, "BEEF-vdW": -1.99}, "energy_per_area_in_rev-vdW-DF2_eV_per_nm²": -5.4, "change_of_work_function_eV": {"rev-vdW-DF2": 0.02, "r²SCAN+rVV10": 0.04, "optB88-vdW": 0.03, "BEEF-vdW": 0.08}, "tilt_of_each_tail_degrees": [51, 54], "thickness_Å": 10.2, "gauche_bonds_within_the_cell's_tails": 0, "each_molecule's_bonds_to_the_face_Å": ["S–Zr 2.58", "S–Zr 2.62, S–Zr 2.79"], "packings_relaxed_with_the_potential": 391, "DFT's_other_packings_above_it_eV_per_molecule": [0.05, 0.08], "notes_on_the_results": {"doubts": ["One of the face's O has moved by 1.7 Å under the layer, and the values include that change of the face."]}}, {"molecules_per_nm²": 1.86, "area_per_molecule_Å²": 53.7, "molecules_in_the_cell": 1, "k_points": "2×2", "energy_of_the_equation_per_molecule_eV": {"rev-vdW-DF2": -2.19, "r²SCAN+rVV10": -2.5, "optB88-vdW": -2.71, "BEEF-vdW": -1.94}, "energy_per_area_in_rev-vdW-DF2_eV_per_nm²": -4.1, "change_of_work_function_eV": {"rev-vdW-DF2": -0.5, "r²SCAN+rVV10": -0.49, "optB88-vdW": -0.5, "BEEF-vdW": -0.47}, "tilt_of_each_tail_degrees": [64], "thickness_Å": 8.2, "gauche_bonds_within_the_cell's_tails": 0, "each_molecule's_bonds_to_the_face_Å": ["S–Zr 2.61, S–Zr 2.88"], "packings_relaxed_with_the_potential": 222, "DFT's_other_packings_above_it_eV_per_molecule": [0.04, 0.08, 0.13]}], "between_the_densities": {"molecules_per_nm²_with_the_lowest_energy_per_molecule": {"rev-vdW-DF2": 1.86, "r²SCAN+rVV10": 2.48, "optB88-vdW": 1.86, "BEEF-vdW": 2.48}, "one_density_is_within_0.05_eV_of_the_lowest_in_every_method": true, "energy_of_each_added_molecule_eV": {"from 1.86 to 2.48 per nm²": {"rev-vdW-DF2": -2.1, "r²SCAN+rVV10": -2.6, "optB88-vdW": -2.7, "BEEF-vdW": -2.1}, "from 2.48 to 3.73 per nm²": {"rev-vdW-DF2": -1.8, "r²SCAN+rVV10": -2.2, "optB88-vdW": -2.4, "BEEF-vdW": -1.3}}, "note": "An added molecule's energy is a small difference between two layers, which magnifies their errors several times."}, "structure_of_one_layer": {"molecules_per_nm²": 3.73, "cell_Å": [[5.128, 0.0, 0.0], [0.0, 5.232, 0.0], [0.0, 0.0, 42.0]], "atoms_Å": ["O 4.07 3.73 1.00 held", "O 1.31 1.07 1.24 held", "Zr 2.83 5.00 1.90 held", "Zr 0.12 2.43 2.08 held", "O 1.55 3.73 2.69 held", "O 3.70 1.30 2.99 held", "O 3.97 3.99 3.60", "O 0.91 1.60 4.01", "Zr 2.52 2.83 4.50", "Zr 4.81 0.21 4.84", "O 1.28 4.21 5.31", "O 3.24 1.29 5.78", "O 3.66 3.86 6.21", "O 0.46 0.95 6.75", "Zr 2.12 4.99 7.15", "Zr 4.37 2.38 7.54", "O 0.90 3.57 7.95", "O 2.84 1.25 8.46", "O 3.26 3.92 8.86", "O 0.03 1.70 9.51", "Zr 1.67 2.88 9.87", "Zr 4.04 0.12 10.11", "O 0.54 4.33 10.59", "O 2.49 1.29 11.04", "S -2.09 -1.23 12.15", "C -0.89 -2.38 12.90", "C -0.18 -1.70 14.08", "C 0.40 -2.72 15.04", "F 1.40 -3.47 14.43", "F -0.57 -3.62 15.43", "C 1.00 -2.04 16.32", "F 0.10 -1.10 16.74", "F 2.14 -1.39 15.93", "C 1.33 -2.97 17.54", "F 0.18 -3.59 17.93", "F 2.23 -3.91 17.13", "C 1.92 -2.21 18.79", "F 1.04 -1.23 19.15", "F 3.10 -1.63 18.42", "C 2.18 -3.12 20.05", "F 1.01 -3.71 20.41", "F 3.08 -4.09 19.70", "C 2.74 -2.34 21.29", "F 3.93 -1.76 20.95", "F 1.85 -1.36 21.64", "C 2.98 -3.23 22.56", "F 3.91 -4.19 22.27", "F 1.82 -3.83 22.93", "C 3.51 -2.45 23.82", "F 2.61 -1.53 24.23", "F 3.71 -3.34 24.81", "F 4.68 -1.83 23.55", "H -0.16 -2.71 12.14", "H -1.45 -3.25 13.27", "H -0.90 -1.08 14.64", "H 0.63 -1.04 13.73", "H 2.28 1.12 11.98"]}, "run_times": ["rev-vdW-DF2 relaxation of a molecule in VASP, with the learned potential PET-MAD-S choosing the steps, 2 runs (33 atoms): 560 to 885 s each on 32 vCPUs (AMD EPYC).", "single points of a molecule in VASP, in rev-vdW-DF2, optB88-vdW, BEEF-vdW (33 atoms): 979 s on 32 vCPUs (AMD EPYC).", "single points of a molecule in VASP, in r²SCAN+rVV10 (33 atoms): 434 s on 32 vCPUs (AMD EPYC).", "search over packings with the learned potential PET-MAD-S and D3, 12 runs (33 to 81 atoms): 112 to 546 s each on 16 vCPUs (AMD EPYC, Intel Xeon).", "rev-vdW-DF2 relaxation in VASP, with the learned potential PET-MAD-S choosing the steps, 12 runs (57 to 138 atoms): 375 to 1,870 s each on 32 vCPUs (AMD EPYC, Intel Xeon).", "rev-vdW-DF2 relaxation in VASP, with the learned potential PET-MAD-S choosing the steps, 5 runs (24 to 48 atoms): 339 to 1,027 s each on 16 vCPUs (AMD EPYC).", "single points in VASP, in rev-vdW-DF2, optB88-vdW, BEEF-vdW, 4 runs (57 to 138 atoms): 378 to 1,738 s each on 32 vCPUs (AMD EPYC, Intel Xeon).", "single points in VASP, in r²SCAN+rVV10, 6 runs (24 to 138 atoms): 274 to 3,665 s each on 32 vCPUs (AMD EPYC, Intel Xeon).", "single points in VASP, in rev-vdW-DF2, with spin, 3 runs (57 to 138 atoms): 228 to 1,604 s each on 32 vCPUs (AMD EPYC).", "single points in VASP, in rev-vdW-DF2, optB88-vdW, BEEF-vdW, 2 runs (24 to 48 atoms): 311 to 834 s each on 16 vCPUs (AMD EPYC).", "search over packings with the learned potential PET-MAD-S and D3, 6 runs (90 to 138 atoms): 479 to 1,506 s each on 32 vCPUs (AMD EPYC, Intel Xeon)."]}